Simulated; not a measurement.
{"material": "I4/mmm K₂MgH₄(001) on P-4m2 InGaAs₂(100) [zincblende (110)]", "family": "junctions of semiconductors and insulators", "design": {"substrate": "InGaAs2", "film": "K2MgH4", "fit": 1}, "method": "One abrupt interface between two stoichiometric slabs in vacuum, at 0 K, with the film strained to the substrate. Indices are on the axes of each space group's standard setting. Each crystal was relaxed beforehand in r²SCAN+rVV10 in VASP. The learned potential PET-MAD ranked its faces and endings, and with D3 chose the arrangement, and but for magnetic metals and some other magnets set the film's thinning and inner displacements and each slab's far face, which DFT holds as they are. r²SCAN+rVV10 in our DFT code (PAW, 480 eV, dipole correction) relaxed up to 6 Å on each side of the interface, and the same atoms of each slab alone, for up to three pairs of endings. The values are those of the pair with the highest work of separation less the cost of its two cuts, which is the potential's less what the bare slabs gain in DFT. Band edges are those of the unstrained bulk crystals in HSE06, plus any spin–orbit shift from r²SCAN in VASP, lined up by the atoms' potentials in each slab's middle, and followed to the interface along any field there.", "check_against_measurements": {"summary": "The valence offsets were compared with published measurements on 103 pairs, whatever face was measured, and the conduction offsets on 40, many of them derived from measured gaps. They were 0.91 and 0.93 eV off (root mean square). Half of the valence offsets were within 0.38 eV, but 19 missed by over 1 eV, and the worst by 3.9 eV. Sorted afterwards, those with a face that is said to be made neutral by a partly filled plane, or with a warning of a field, did no better than predicting no change, and those with a gap of over 6 eV were about 1.2 eV off. The work and the dipole are unchecked. About a fifth of the library was added after this comparison: most of its magnets, ordered alloys and semimetals, every crystal of over 24 atoms, and those with Pr, Nd or a noble gas.", "properties": {"valence offset": {"bar": "missed, with a mean error in a change of 0.92 eV, against a bar of 0.35 and 1.76 for predicting no change", "least_change_taken_as_resolved": "0.95 eV"}, "conduction offset": {"bar": "missed, with a mean error in a change of 0.70 eV, against a bar of 0.35 and 1.42 for predicting no change", "least_change_taken_as_resolved": "0.95 eV"}}}, "known_limit": "Our DFT code often warns that a k-mesh, which is shifted off Γ, lacks the crystal's symmetry. For 107 bulk crystals with that warning, the HSE06 gaps were within 0.1 eV of VASP's. Its effect on the slabs is untested.", "warnings": ["Under this face, InGaAs₂'s ordered cell has planes with unlike shares of In and Ga, where a random alloy's are alike. So its bare levels and the values belong to this ordering and ending, and needn't be the alloy's.", "InGaAs₂ is a small ordered cell, which stands for a crystal whose mixed atoms are usually disordered. Its gap and band edges may differ from a random one's by a few tenths of an eV.", "Nothing tests how far the two crystals would react in time, or whether this interface could be grown. Other faces, endings or oxygen contents can give very different values."], "caution": "Some of these results are doubtful; see the notes after them.", "substrate": {"formula": "InGaAs2", "space_group": "P-4m2", "lattice_lengths_A": [4.129, 4.129, 5.929], "face": "(100)", "cells_in_the_ending": 1, "outer_planes_before_relaxing": "InAs, GaAs at 2.1 Å", "on_the_relaxed_bare_face": "each element's outermost atom lies at a depth of 0.0 Å for As, 0.6 Å for In and 2.2 Å for Ga", "hse06_gap_eV": 0.56, "r2scan_rvv10_gap_without_spin_orbit_coupling_eV": 0.33, "spin_orbit_coupling_included": true, "bare_ionisation_energy_eV": 4.96, "bare_electron_affinity_eV": 4.4}, "film": {"formula": "K2MgH4", "space_group": "I4/mmm", "lattice_lengths_A": [3.986, 3.986, 13.451], "face": "(001)", "cells_in_the_ending": 1, "outer_planes_before_relaxing": "KH, MgH₂ at 2.0 Å", "on_the_relaxed_bare_face": "each element's outermost atom lies at a depth of 0.0 Å for H, 0.0 Å for K and 2.0 Å for Mg", "note": "The lattice lengths are the unstrained crystal's, and the bare levels the strained film's.", "hse06_gap_eV": 4.6, "r2scan_rvv10_gap_without_spin_orbit_coupling_eV": 4.06, "spin_orbit_coupling_included": false, "bare_ionisation_energy_eV": 4.06, "bare_electron_affinity_eV": -0.54}, "fit": "3 cells of K₂MgH₄(001) on 2 of InGaAs₂(100), with [010] along [010], in 49.0 Å² and 111 atoms; the film is strained by +3.6% and −0.8% in the plane and −0.4% along its normal", "values": {"valence_offset_eV": -2.15, "conduction_offset_eV": 1.9, "work_of_separation_J_per_m2": 0.49, "shortest_distance_across_A": 1.84, "interface_dipole_eV": -3.05, "alignment": "straddling (type I), with the lower conduction edge in InGaAs₂ and the higher valence edge in InGaAs₂"}, "standard_errors": {}, "definitions": {"valence_offset_eV": "The film's valence edge less the substrate's.", "conduction_offset_eV": "The film's conduction edge less the substrate's.", "work_of_separation_J_per_m2": "The energy to part the interface into two relaxed slabs, with the film still strained.", "shortest_distance_across_A": "The shortest distance between an atom of the substrate and one of the film.", "interface_dipole_eV": "How far joining raises the film's levels against the substrate's, from where a common vacuum level puts them."}, "search": ["the learned potential PET-MAD, with D3's dispersion, relaxed 32 placings of 2 pairs of endings, and has a work of separation of 0.47 J/m² for this one", "InGaAs₂ ends, before relaxing and in one cell of its face, in InAs, GaAs at 2.1 Å", "K₂MgH₄ ends, before relaxing and in one cell of its face, in KH, MgH₂ at 2.0 Å", "InGaAs₂'s indices are on its ordered cell's axes, and its (100) is the (110) face of its parent zincblende"], "other_endings": ["in the same DFT with InGaAs₂ ending in GaAs, InAs at 2.1 Å, which ranks 0.28 J/m² behind: valence offset +0.32 eV, conduction offset +4.36 eV, dipole −0.80 eV and work of separation 0.21 J/m², with a bare ionisation energy of 5.18 eV for InGaAs₂ and K–As nearest across (its joined cell's furthest atom, of Ga, moved 0.60 Å; less sure, for charge in r²SCAN's own bands)"], "bonding": "shortest distance across 1.84 Å (H–In, the film's atom first); contacts within 1.17 times their covalent radii and 0.7 Å of both atoms' shortest: H–In 2.0 per nm² at 1.84 Å, K–As 6.1 per nm² at 3.13–3.45 Å", "structure": {"cell_A": [[4.129, 0.0, 0.0], [0.0, 11.858, 0.0], [0.0, 0.0, 57.6]], "symbols": "Ga As In As Ga As In As Ga As In As Ga As In As Ga As In As Ga As In As Ga As In As Ga As In As Ga As In As Ga As In As Ga As In As Ga As In As H K Mg H H K H H K Mg H H K H H K Mg H H K H H K Mg H H K H H K Mg H H K H H K Mg H H K H H K Mg H H K H H K Mg H H K H H K Mg H H K H", "substrate_atoms": 48, "positions_from_the_learned_potential_A": [[2.06, 2.57, 7.84], [4.12, 1.47, 7.07], [0.0, 0.03, 9.31], [2.06, 4.35, 9.5], [2.07, 2.94, 11.54], [0.0, 1.56, 11.48], [0.0, 0.0, 13.58], [2.06, 4.33, 13.58], [2.06, 2.96, 15.64], [0.0, 1.6, 15.64], [0.0, 0.0, 17.71], [2.06, 4.33, 17.71], [2.06, 2.96, 19.77], [0.0, 1.6, 19.77], [0.0, 0.0, 21.84], [2.06, 4.33, 21.84], [2.06, 2.96, 23.9], [0.0, 1.6, 23.9], [0.0, 11.84, 25.94], [2.06, 4.36, 25.93], [2.06, 3.06, 28.02], [4.13, 1.67, 27.96], [4.12, 11.55, 29.58], [2.06, 4.15, 30.14], [2.06, 8.5, 7.84], [4.12, 7.4, 7.07], [0.0, 5.96, 9.31], [2.06, 10.27, 9.5], [2.07, 8.87, 11.54], [0.0, 7.49, 11.48], [0.0, 5.93, 13.58], [2.06, 10.26, 13.58], [2.06, 8.89, 15.64], [0.0, 7.53, 15.64], [0.0, 5.93, 17.71], [2.06, 10.26, 17.71], [2.06, 8.89, 19.77], [0.0, 7.53, 19.77], [0.0, 5.93, 21.84], [2.06, 10.26, 21.84], [2.06, 8.89, 23.9], [0.0, 7.53, 23.9], [4.13, 5.97, 26.01], [2.07, 10.23, 25.97], [2.07, 8.86, 28.06], [0.0, 7.49, 28.16], [4.12, 5.73, 30.14], [2.06, 10.14, 30.21], [4.12, 5.54, 50.53], [2.06, 3.56, 50.48], [4.13, 5.54, 48.56], [2.06, 5.54, 48.54], [0.0, 3.56, 48.54], [2.06, 3.56, 46.64], [4.13, 5.54, 46.57], [2.07, 3.57, 43.89], [0.0, 5.54, 43.84], [2.06, 3.57, 41.9], [0.0, 3.57, 41.9], [2.07, 5.54, 41.9], [0.0, 5.54, 39.96], [2.07, 3.57, 39.9], [0.01, 5.51, 37.23], [2.07, 3.51, 37.16], [0.01, 5.54, 35.35], [2.07, 5.51, 35.09], [0.01, 3.64, 35.08], [2.07, 3.29, 33.19], [0.0, 1.49, 33.35], [4.12, 1.58, 50.53], [2.06, 11.47, 50.48], [4.13, 1.59, 48.56], [2.06, 1.59, 48.54], [0.0, 11.47, 48.54], [2.06, 11.47, 46.64], [4.13, 1.59, 46.57], [2.07, 11.47, 43.89], [0.0, 1.59, 43.84], [2.06, 11.47, 41.9], [0.0, 11.47, 41.9], [2.07, 1.59, 41.9], [0.0, 1.59, 39.96], [2.07, 11.47, 39.9], [0.01, 1.68, 37.21], [2.07, 11.43, 37.16], [0.01, 1.52, 35.25], [2.07, 1.58, 35.29], [0.01, 11.45, 35.39], [2.07, 11.42, 33.27], [0.0, 9.57, 33.37], [4.12, 9.49, 50.53], [2.06, 7.51, 50.48], [4.13, 9.49, 48.56], [2.06, 9.5, 48.54], [0.0, 7.52, 48.54], [2.06, 7.52, 46.64], [4.13, 9.49, 46.57], [2.07, 7.52, 43.89], [0.0, 9.5, 43.84], [2.06, 7.52, 41.9], [0.0, 7.52, 41.9], [2.07, 9.5, 41.9], [0.0, 9.5, 39.96], [2.07, 7.52, 39.9], [0.01, 9.37, 37.21], [2.07, 7.54, 37.13], [0.01, 9.47, 35.22], [2.07, 9.45, 35.28], [0.01, 7.41, 35.11], [2.07, 7.83, 32.87], [0.0, 6.53, 31.78]], "relaxed_positions_A": [[2.06, 2.57, 7.84], [4.12, 1.47, 7.07], [0.0, 0.03, 9.31], [2.06, 4.35, 9.5], [2.07, 2.94, 11.54], [0.0, 1.56, 11.48], [0.0, 0.0, 13.58], [2.06, 4.33, 13.58], [2.06, 2.96, 15.64], [0.0, 1.6, 15.64], [0.0, 0.0, 17.71], [2.06, 4.33, 17.71], [2.06, 2.96, 19.77], [0.0, 1.6, 19.77], [0.0, 0.0, 21.84], [2.06, 4.33, 21.84], [2.06, 2.96, 23.9], [0.0, 1.6, 23.9], [-0.0, 11.84, 25.94], [2.06, 4.36, 25.93], [2.06, 3.05, 28.01], [4.13, 1.67, 27.97], [4.13, 11.55, 29.58], [2.06, 4.14, 30.14], [2.06, 8.5, 7.84], [4.12, 7.4, 7.07], [0.0, 5.96, 9.31], [2.06, 10.27, 9.5], [2.07, 8.87, 11.54], [0.0, 7.49, 11.48], [0.0, 5.93, 13.58], [2.06, 10.26, 13.58], [2.06, 8.89, 15.64], [0.0, 7.53, 15.64], [0.0, 5.93, 17.71], [2.06, 10.26, 17.71], [2.06, 8.89, 19.77], [0.0, 7.53, 19.77], [0.0, 5.93, 21.84], [2.06, 10.26, 21.84], [2.06, 8.89, 23.9], [0.0, 7.53, 23.9], [4.13, 5.97, 26.01], [2.06, 10.23, 25.97], [2.06, 8.86, 28.05], [0.0, 7.49, 28.15], [4.13, 5.72, 30.13], [2.06, 10.13, 30.2], [4.12, 5.53, 50.56], [2.06, 3.55, 50.51], [4.13, 5.53, 48.58], [2.07, 5.54, 48.57], [0.01, 3.56, 48.56], [2.06, 3.56, 46.67], [4.13, 5.53, 46.6], [2.07, 3.56, 43.92], [0.0, 5.54, 43.86], [2.07, 3.56, 41.92], [0.0, 3.56, 41.92], [2.07, 5.54, 41.92], [0.0, 5.54, 39.98], [2.07, 3.56, 39.93], [0.01, 5.51, 37.26], [2.07, 3.52, 37.15], [0.01, 5.55, 35.36], [2.07, 5.51, 35.09], [0.01, 3.65, 35.08], [2.07, 3.29, 33.15], [0.01, 1.49, 33.36], [4.12, 1.58, 50.56], [2.06, 11.46, 50.51], [4.13, 1.58, 48.58], [2.07, 1.58, 48.57], [0.01, 11.46, 48.56], [2.06, 11.46, 46.67], [4.13, 1.58, 46.6], [2.07, 11.46, 43.92], [0.0, 1.58, 43.86], [2.07, 11.46, 41.92], [0.0, 11.46, 41.92], [2.07, 1.58, 41.92], [0.0, 1.58, 39.98], [2.07, 11.46, 39.93], [0.01, 1.68, 37.24], [2.07, 11.43, 37.17], [0.01, 1.53, 35.25], [2.07, 1.59, 35.3], [0.01, 11.45, 35.41], [2.07, 11.43, 33.24], [0.0, 9.58, 33.37], [4.12, 9.48, 50.56], [2.06, 7.51, 50.51], [4.13, 9.49, 48.58], [2.07, 9.49, 48.57], [0.01, 7.51, 48.56], [2.06, 7.51, 46.67], [4.13, 9.49, 46.6], [2.07, 7.51, 43.92], [0.0, 9.49, 43.86], [2.07, 7.51, 41.92], [0.0, 7.51, 41.92], [2.07, 9.49, 41.92], [0.0, 9.49, 39.98], [2.07, 7.51, 39.93], [0.01, 9.37, 37.24], [2.07, 7.54, 37.13], [0.01, 9.48, 35.23], [2.07, 9.46, 35.3], [0.01, 7.42, 35.13], [2.07, 7.87, 32.81], [0.0, 6.5, 31.8]], "largest_force_eV_per_A": 0.051}, "notes_on_the_results": {"warnings": ["The joined cell has rearranged, moving an atom of H in K₂MgH₄ by 1.7 Å, and another search could end elsewhere.", "The crystals have begun to react or mix, and the values include that. These atoms have lost at least half of their shortest bonds to their own crystal, and are bonded to the other: 1 H of K₂MgH₄ (from Mg to In)."]}, "run_times": ["structure search with the learned potential PET-MAD and D3 (111 atoms): 186 s on 16 vCPUs (AMD EPYC).", "r²SCAN+rVV10 potentials and edges of a bulk crystal in our DFT code, 2 runs (4 to 7 atoms): 5 to 6 s each on 16 vCPUs (AMD EPYC).", "HSE06 band edges of a bulk crystal in our DFT code, 2 runs (4 to 7 atoms): 7 s each on 16 vCPUs (AMD EPYC).", "r²SCAN+rVV10 relaxation of a slab in our DFT code, 5 runs (48 to 111 atoms): 32 to 330 s each on 16 vCPUs (AMD EPYC, Intel Xeon).", "r²SCAN+rVV10 single point of a slab in our DFT code, 5 runs (48 to 111 atoms): 29 to 104 s each on 16 vCPUs (AMD EPYC, Intel Xeon)."]}